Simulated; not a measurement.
{"reaction": "WBr5 + GeH2 → W(GeH2Br)Br4", "what": "Insertion in the gas: GeH2 inserts into the W–Br bond.", "about": "One reaction of two uncharged molecules in the gas. The first is a precursor for atomic layer or chemical vapour deposition, a fragment of one or the product of its earlier exchanges, and the other a co-reactant, etchant, by-product or radical that it may meet. Such reactions run where doses overlap, and are only analogues of those on a surface. The reaction was listed by rule, so the same pair may react faster in another way, and its molecules may never have been made. Each is taken as a monomer, though some, such as BH3 and many of Al's, dimerise. Formulas show which atoms are joined, and no multiple bonds.", "method": {"program": "PySCF 2.15.1, in Gaussian basis sets with density fitting. Elements beyond Kr have scalar-relativistic core potentials, and lighter ones no relativity.", "search": "The learned potential OrbMol-v2 searched each molecule's shapes, conformers and spins. It sought the path from random guesses with the bonds half made, and by drawing the free molecules together, and followed each saddle down on both sides. Isomers of one complex are taken to interconvert freely.", "structures": "The lowest few forms of each molecule and the lowest path's saddles were relaxed in ωB97X-D3(BJ), in def2-TZVP with def2-SVP on C and H. So were that path's intermediates, and the reactants' complex and the deepest one where the potential binds them by over 34 kJ/mol, in one whole spin. That functional also gave the harmonic vibrations (by finite differences), the dipoles, the Mayer bond orders and the Hirshfeld charges, whose free atoms are spherical, spin-restricted Hartree–Fock ones.", "energies": "Single points on those structures in def2-TZVPD, with no counterpoise correction. ωB97M-V is the main method, and each molecule has the spin that is lowest in it. Open shells are unrestricted, and so is a singlet saddle, pair's complex or molecule with a partly filled d shell, where ωB97X-D3(BJ) finds that lower. Those states were tested for stability only in that functional, from which the others start. The d⁰ molecules of Cr, Ru and Os were tested too, unless a doubt says otherwise, but are taken as open shells only where all four functionals prefer that by 8 kJ/mol or more, since exact exchange favours it. Other singlet molecules are restricted and untested. r²SCAN has no exact exchange, and usually puts barriers too low. Spin–orbit coupling is left out, but for the levels of free O, OH and halogen atoms, which are from separate first-order PBE0 runs in our DFT code.", "thermal_terms": "Ideal gases at 1 bar, of rigid rotors with unscaled harmonic vibrations, each in one conformer. The entropy of modes under about 100 cm⁻¹ is damped by Grimme's formula. All the methods share these terms.", "rates": "Transition-state theory from the free reactants over each saddle, with Eckart's tunnelling. That is in series with their meeting, as hard spheres 5 Å across, and with the products' parting, by detailed balance with such a meeting (or for a single product, with its falling apart at kT/h). They're forward rates, in the limit of high pressure, with any complex in a steady state. An error of 10 kJ/mol changes one eightfold at 300 °C. The shared entropies' error can be tenfold too, and isn't in the spread."}, "known_errors": ["Against measurements on small molecules, ωB97M-V missed three of our five marks. Its reaction enthalpies are off by 7 kJ/mol on average (8%) in 27 cases with no transition metal, which passed, and by 20 (24%) in 14 with one, which missed. Its 16 rates of abstraction are off threefold on average, which passed. Its 12 other rates are off twentyfold, and their changes between like cases by 106%, which missed. The worst are its only two of transition metals: Ti(NMe2)4 with NH3 is ten million times too slow, for no known reason, and Fe(CO)4 with H2, which changes spin, 20,000 times too fast. Its 20 activation energies are off by 7 kJ/mol (42%), which missed. In that order CCSD(T), which lacks that Ti case, is off by 6%, 16%, elevenfold, eightfold and 21%. Four more cases have no calculated rate. Nearly all the rates are of silanes and germanes, and none is of Mo, W, Ru, Rh or Ir, nor of an exchange between centres, a silylation, an addition to an oxo or a transfer of O.", "In 47 random cases with a rate, most of them small, a separate search from other random starts gave one over ten times higher in 1 (2%), by 300,000 times, and over ten times lower in 2.", "DFT refines only the potential's lowest saddle for a stage, unless that fails. "], "molecules": {"WBr5": {"spin": "doublet", "reacting_bonds": ["W–Br 2.39 Å, order 1.20"], "charges_e": ["W +0.39"], "dipole_D": 1.19, "symmetry_number": 2}, "GeH2": {"spin": "singlet", "dipole_D": 0.05, "symmetry_number": 2}, "W(GeH2Br)Br4": {"spin": "doublet", "reacting_bonds": ["W–Ge 2.55 Å, order 0.84", "Ge–Br 2.36 Å, order 0.81"], "charges_e": ["W +0.26", "Ge +0.23"], "dipole_D": 2.24, "symmetry_number": 1}}, "the_parted_bond_in_the_product": "W–Br 2.76 Å, order 0.44", "reaction_enthalpy_at_298_K_kJ_mol": {"ωB97M-V": -201.2, "PW6B95-D3(BJ)": -203.9, "PBE0-D3(BJ)": -211.6, "r²SCAN-D4": -201.6, "range": "10.4 kJ/mol, 5% of their mean size", "signs": "agree"}, "of_which_zero_point_kJ_mol": 15.2, "reaction_entropy_at_298_K_J_mol_K": -169.6, "ωB97M-V_reaction_free_energy_at_1_bar_kJ_mol": {"100 °C": -137.6, "200 °C": -120.2, "300 °C": -102.9, "400 °C": -85.7}, "paths": [{"whole_spin": "doublet", "tries": 64, "path": "The lowest found. A lower one may exist.", "stages": [{"no_barrier": "On the potential the free reactants can fall together into the product with no barrier. ωB97X-D3(BJ) single points at 25 places on that approach, from +3 to -264 kJ/mol over those molecules in their lowest spins, show none over 4 kJ/mol, though one between two of them wouldn't show, and that functional and basis tend to bind more than ωB97M-V does."}], "lowest_complexes_found": [{"what": "the reactants' complex", "enthalpy_over_the_free_reactants_at_298_K_kJ_mol": {"ωB97M-V": -124.4, "PW6B95-D3(BJ)": -136.1, "PBE0-D3(BJ)": -136.4, "r²SCAN-D4": -130.6, "range": "12.0 kJ/mol, 9% of their mean size", "signs": "agree"}, "entropy_at_298_K_J_mol_K": -162.4, "parting": ["W–Br 2.60 Å, order 0.65"], "forming": ["W–Ge 3.18 Å, order 0.22", "Ge–Br 2.49 Å, order 0.63"], "other_bonds_between_the_two": ["W–H 1.84 Å, order 0.47"], "charge_on_the_first_reactants_atoms_e": -0.03, "spin_on_them": 1.0}]}], "rates": {"no_saddle": "The methods enter only by the reaction's free energy, so their agreement says nothing of the rate's error.", "°C": [100, 200, 300, 400], "log10_rate_constant_cm3_per_molecule_and_s": {"hard spheres": [-9.6, -9.5, -9.5, -9.4]}, "ωB97M-V_log10_chance_per_collision": [0.0, 0.0, 0.0, 0.0], "ωB97M-V_limited_at_300_°C_by": "the reactants' meeting, so this is only a ceiling, and the need to line up can make the real rate far lower"}, "doubts": ["A single product has to lose its energy in collisions, so at a reactor's low pressure the rate can be far lower, or the product may fall apart in another way.", "An open 5d shell has strong spin–orbit coupling, which is left out, and can move these energies by tens of kJ/mol."], "notes_on_the_results": {"doubts": ["In the product the parted bond is only 0.37 Å longer than it was, so some of it remains, as a bridge or as in a σ complex."]}, "run_times": ["search over shapes, conformers and spins, with the learned potential OrbMol-v2, 3 runs (3 to 9 atoms): 9 to 32 s each on 4 vCPUs (AMD EPYC, Intel Xeon).", "ωB97X-D3(BJ) relaxations and vibrations, and single points in four functionals, in PySCF, 2 runs (6 to 9 atoms): 6,955 to 8,473 s each on 16 vCPUs (AMD EPYC).", "ωB97X-D3(BJ) relaxations and vibrations, and single points in four functionals, in PySCF (3 atoms): 19 s on 4 vCPUs (AMD EPYC).", "search for a reaction's path, with the learned potential OrbMol-v2 (9 atoms): 183 s on 16 vCPUs (AMD EPYC).", "ωB97X-D3(BJ) single points along a path, in PySCF (9 atoms): 4,710 s on 16 vCPUs (AMD EPYC).", "ωB97X-D3(BJ) relaxation of a complex, its vibrations, and single points in four functionals, in PySCF (9 atoms): 5,705 s on 16 vCPUs (Intel Xeon)."]}